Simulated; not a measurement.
{"formula": "K6PaO6", "space_group": "R-3", "property": "Bader charges", "method": {"name": "r²SCAN, with Bader's analysis of the density", "program": "our DFT code", "known_error": "In our tests on over 100 crystals, our DFT code's and VASP's mean charges of an element differed by 0.01 e in the median, and by about 0.3 e at most, in perchlorates, where our DFT code's match a calculation with all the electrons."}, "notes": ["A Bader charge is not an oxidation state: in a salt it's usually smaller, and in an alloy it also counts how the atoms share the space.", "Our own script averages the atoms' charges, and gives any maximum of the density on a bond between two like atoms of a non-metal or metalloid to those atoms.", "The values leave out spin–orbit coupling.", "The remaining notes are on the crystal's structure and ground state.", "Few compounds of Pa have been made, so a missing competing phase is likelier than usual.", "The ground state's two gaps alone don't show whether spin–orbit coupling has inverted the bands.", "By the formula's charges, its anions' p bands have holes, which r²SCAN tends to spread too far. A real crystal would probably trap those, on single anions or between two, and so have a wider gap.", "r²SCAN can choose the wrong magnetic order, or give one to a crystal that really has none."], "caution": "The crystal's structure or ground state is in some doubt; see the notes after the results.", "structure": {"cell": {"a": 10.199, "c": 8.385}, "sites": [["K", "18f", 0.0463, 0.2603, 0.6624], ["Pa", "3a", 0, 0, 0], ["O", "18f", 0.037, 0.1867, 0.1551]], "relaxed_in": "r²SCAN", "starting_structure": "a guess, made by putting other elements into another crystal's structure, and relaxing or resizing it with learned potentials"}, "values": {"mean_charges_e": {"K": 0.81, "Pa": 2.85, "O": -1.29}, "mean_basin_volumes_Å3": {"K": 20.2, "Pa": 15.8, "O": 18.0}}, "ground_state": {"method": "r²SCAN", "program": "our DFT code", "energy_above_hull_meV_per_atom": 23, "magnetic_order": "ferromagnetic", "kind_of_order_is_decided_in_this_method": false}, "notes_on_the_results": {"notes": ["The basins leave out 3% of the cell, where the density is under 0.001 electrons per bohr³.", "The remaining notes are on the crystal's structure and ground state.", "The magnetic order is undecided, since a rougher run with opposed spins, which are slight within the atomic spheres, ended near or below parallel spins and wasn't followed up."]}, "run_times": {"this_property": ["Our DFT code, r²SCAN single point with Bader charges (13 atoms, 160 k-points, spin-polarised): 18 s on 16 vCPUs (Intel Xeon)."]}}